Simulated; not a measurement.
{"property": "nucleation of a metal on a surface: a small cluster, flat against heaped", "metal": "Ni", "atoms": 2, "substrate": "α-cristobalite SiO₂(101) with 4.9 F per nm²", "series": ["Ni clusters on α-cristobalite SiO₂(101) with 4.9 F per nm², by the number of atoms", "Clusters of 2 atoms on α-cristobalite SiO₂(101) with 4.9 F per nm², by the metal", "Clusters of 2 Ni atoms, by the substrate"], "slab": "The slab was cut from the bulk crystal, with two sheets of tetrahedra. Its lowest layers are held at the bulk's places, and their cut bonds are capped with H. Its top was annealed with the learned potential PET-MAD-S 1.6, and r²SCAN+rVV10 then chose among several forms. Its cell has 104 atoms.", "method": "Plane-wave PAW DFT, with a dipole correction, a 2×2 k-mesh and 0.03 eV of Gaussian smearing, from which the energies are extrapolated to none. r²SCAN+rVV10 (cutoff 570 eV) chose the structures. PBEsol (510 eV) and rev-vdW-DF2 (510 eV) relaxed those again wherever they give a value, with no wider search. All are on r²SCAN+rVV10's lattice. HSE06+D3(BJ) (510 eV) gives single points on r²SCAN+rVV10's structures. In the DFT code each final energy had a search for lower electronic states with collinear spins, which doesn't try every magnetic order. There is no spin–orbit, zero-point or thermal term, and no vibrations were calculated. The free atom is in each method's lowest state, which needn't be the real atom's.", "search": "The learned potentials PET-MAD-S v1.6.0 and PET-OMat-S v1.0.0 (with D3) and a third one relaxed 406 random, grown and altered starts, some of them as deep as the lone adatom, and any that split or came within 4.3 Å of its periodic image was dropped. r²SCAN+rVV10 at 450 eV on a 1×1 k-mesh shifted off Γ began to relax 24 of their low structures, and went on with 10, of which 4 had the full settings. A potential also chose some of the relaxations' steps, but every structure here ends on DFT's own forces (at most 0.06 eV/Å, or 0.08 in the other relaxed methods).", "definitions": "A cluster is heaped if an atom sits on top of others, or stands over 1.2 Å above one and clearly further from the slab, so an upright one counts. Any other is called flat, and can be tilted, puckered or even three-dimensional. Either may be a saddle. One under which a bond of the slab has parted counts apart, as reacted. Reactions, alloying and defects weren't searched for. But for their difference, the energies are of the lower of flat and heaped, and a positive binding is a gain.", "known_errors": "This method missed our own marks against measurements. In r²SCAN+rVV10, dimers' binding on metals had a median error of 47% (0.09 eV; always guessing the measured median gives 34%), too strong in 6 of 14, with the right sign in 10 of 11 changes over 0.1 eV. Lone atoms' binding, nearly all on metals, had a median error of 26% (0.53 eV; always guessing the measured median gives 15%), too strong in 21 of 26, with the right sign in 48 of 62 changes over 0.1 eV. Whether the flat cluster of six is the lower gave the observed wetting in 50 of 59 pairs, and wrongly said 'wets' in 9 and 'does not wet' in 0, while guessing that metals alone are wetted gets 50. No nitride, silica or passivated face was among these. A search of twice the effort from another seed, on 25 random pairs of this sort, ended over 0.1 eV lower for 8 of 129 structures and as much higher for 1 (by at most 1.2 eV, or 11% of that one's binding against free atoms). It found 6 forms that the first hadn't, and missed 3. With a denser mesh (and a metal one layer thicker) or a wider sheet, the binding per atom of 12 clusters of four against free atoms moved by at most 0.09 eV (2%). Heaped less flat moved by at most 0.11 eV (10% of its mean size), but for one case whose new search missed the lowest heap, by 2.0 eV.", "doubts": ["Some of these results are doubtful; see the notes after them."], "note": "Its flat form's atoms differ in height by 1.0 Å, so that form isn't a level layer.", "energies_eV": {"heaped less flat, for the whole cluster (positive if flat is lower)": {"r²SCAN+rVV10": 0.28, "PBEsol": 0.23, "rev-vdW-DF2": 0.02, "HSE06+D3(BJ)": 0.25}, "binding per atom, against lone adatoms": {"r²SCAN+rVV10": 0.73, "PBEsol": 0.26, "rev-vdW-DF2": 0.46, "HSE06+D3(BJ)": 1.02}, "binding of the last atom, against a lone adatom": {"r²SCAN+rVV10": 1.46, "PBEsol": 0.51, "rev-vdW-DF2": 0.92, "HSE06+D3(BJ)": 2.04}, "energy per atom over the bulk metal": {"r²SCAN+rVV10": 3.28, "PBEsol": 3.53, "rev-vdW-DF2": 3.3}, "binding per atom, against free atoms": {"r²SCAN+rVV10": 1.57, "PBEsol": 1.93, "rev-vdW-DF2": 1.57, "HSE06+D3(BJ)": 1.21}}, "agreement_on_the_sign": {"heaped less flat, for the whole cluster (positive if flat is lower)": "too close to tell, as a value is within 0.05 eV of zero", "binding per atom, against lone adatoms": "all 4 methods agree"}, "reacted_over_the_lowest_intact_in_r²SCAN+rVV10_eV": -0.28, "structures_in_r²SCAN+rVV10": {"surface_cell_ang": [[12.86, 0.0], [-2.05, 12.69]], "flat": {"shape": "a line", "raised_atoms": 0, "distances_between_neighbours_ang": [2.21], "each_atom's_nearest_in_the_slab_ang": ["O 2.00, F 2.22", "F 1.98, Si 2.24"], "heights_over_the_clean_slab's_highest_atom_but_H_ang": [-0.42, 0.58], "largest_move_of_a_slab_atom_but_H_ang": 1.13, "bader_charge_e": 0.5, "atoms'_Hirshfeld_moments_muB": [1.0, 1.0], "moment_of_the_cell_muB": 2.0, "highest_filled_and_lowest_empty_level_on_the_mesh_from_the_vacuum_eV": [-4.93, -3.42], "binding_within_the_cluster_lifted_off_and_frozen_eV": 2.04, "binding_of_that_frozen_cluster_to_the_slab_eV": 1.1, "distance_to_its_periodic_image_ang": 11.3, "atoms_from_its_middle_ang": ["Ni 0.82 -0.55 -0.50", "Ni -0.82 0.55 0.50"], "nearest_slab_atoms_ang": ["F -1.62 1.84 -0.77", "O -0.13 -1.00 -2.20", "F 2.41 -2.09 -0.65", "Si -1.02 0.46 -1.73", "F 2.65 1.53 -0.06", "Si -0.36 -2.55 -2.56", "Si 2.58 -2.81 -2.09", "O 2.97 0.87 -2.55", "O -0.35 1.43 -2.89", "O -2.50 -0.02 -2.31"]}, "heaped": {"shape": "a line", "raised_atoms": 1, "distances_between_neighbours_ang": [2.08], "each_atom's_nearest_in_the_slab_ang": ["O 2.17, O 2.24", "F 3.49"], "heights_over_the_clean_slab's_highest_atom_but_H_ang": [-0.48, 1.38], "largest_move_of_a_slab_atom_but_H_ang": 0.3, "bader_charge_e": 0.11, "atoms'_Hirshfeld_moments_muB": [0.8, 1.3], "moment_of_the_cell_muB": 2.0, "highest_filled_and_lowest_empty_level_on_the_mesh_from_the_vacuum_eV": [-4.25, -3.02], "binding_within_the_cluster_lifted_off_and_frozen_eV": 2.16, "binding_of_that_frozen_cluster_to_the_slab_eV": 0.7, "distance_to_its_periodic_image_ang": 12.1, "atoms_from_its_middle_ang": ["Ni -0.47 0.01 -0.93", "Ni 0.47 -0.01 0.93"], "nearest_slab_atoms_ang": ["O -0.81 -1.62 -2.33", "O -1.90 1.45 -1.87", "O 0.47 1.74 -2.90", "Si 0.46 -2.54 -1.84", "Si -3.30 0.63 -1.88", "O 1.88 -1.77 -1.90", "Si -1.02 2.37 -2.89", "F -3.62 0.15 -0.43", "F 0.20 -3.20 -0.44", "O -3.17 -0.63 -2.88", "Si -2.09 -1.73 -3.35"]}, "reacted": {"shape": "a line", "distances_between_neighbours_ang": [2.3], "each_atom's_nearest_in_the_slab_ang": ["O 1.81", "O 2.01, O 2.01"], "heights_over_the_clean_slab's_highest_atom_but_H_ang": [-0.52, -1.75], "slab_bonds_parted": {"O–Si": 1}, "largest_move_of_a_slab_atom_but_H_ang": 1.97, "bader_charge_e": 0.72, "atoms'_Hirshfeld_moments_muB": [1.0, 0.9], "moment_of_the_cell_muB": 2.0, "highest_filled_and_lowest_empty_level_on_the_mesh_from_the_vacuum_eV": [-5.19, -4.01], "distance_to_its_periodic_image_ang": 11.4, "atoms_from_its_middle_ang": ["Ni 0.81 -0.54 0.62", "Ni -0.81 0.54 -0.62"], "nearest_slab_atoms_ang": ["O -0.04 -2.06 1.10", "O -1.95 -1.11 -0.65", "O -0.51 2.45 -1.17", "Si 1.71 0.08 -1.27", "O -2.89 2.13 -0.31", "Si -1.09 -2.42 0.00", "Si -2.02 3.10 -1.28", "O 1.07 -0.24 -2.76", "Si 1.06 2.90 -0.91", "Si -3.16 -1.09 -1.76", "O 3.21 -0.62 -1.38", "O 2.06 1.72 -1.31"]}}, "states_in_HSE06+D3(BJ)": {"flat": {"moment_of_the_cell_muB": 2.0, "highest_filled_and_lowest_empty_level_on_the_mesh_from_the_vacuum_eV": [-5.93, -2.43]}, "heaped": {"moment_of_the_cell_muB": 2.0, "highest_filled_and_lowest_empty_level_on_the_mesh_from_the_vacuum_eV": [-5.02, -2.17]}, "clean slab": {"band_edges_from_the_vacuum_on_a_2x2_mesh_through_Gamma_eV": [-10.29, -2.06]}, "D3's_part_of_heaped_less_flat_which_can_jump_with_coordination_eV": 0.03}, "lone_adatom": {"binding_against_the_free_atom_eV": {"r²SCAN+rVV10": 0.84, "PBEsol": 1.67, "rev-vdW-DF2": 1.11, "HSE06+D3(BJ)": 0.19}, "in_r²SCAN+rVV10": {"each_atom's_nearest_in_the_slab_ang": ["O 1.83, O 1.92"], "heights_over_the_clean_slab's_highest_atom_but_H_ang": [-2.13], "largest_move_of_a_slab_atom_but_H_ang": 0.39, "bader_charge_e": 0.14, "atoms'_Hirshfeld_moments_muB": [0.0], "moment_of_the_cell_muB": 0.0, "highest_filled_and_lowest_empty_level_on_the_mesh_from_the_vacuum_eV": [-5.18, -2.57]}}, "free_atom's_unpaired_electrons": {"r²SCAN+rVV10": 2.0, "PBEsol": 2.0, "rev-vdW-DF2": 2.0, "HSE06+D3(BJ)": 2.0}, "bulk_metal_cohesive_energy_eV": {"r²SCAN+rVV10": 4.85, "PBEsol": 5.46, "rev-vdW-DF2": 4.88}, "clean_slab_in_r²SCAN+rVV10": {"band_edges_from_the_vacuum_on_a_2x2_mesh_through_Gamma_eV": [-9.39, -2.32]}, "notes_on_the_results": {"doubts": ["The lone adatom lies 2.1 Å below the slab's highest atom but H, and so in the surface or a hollow of it.", "In r²SCAN+rVV10 the lone adatom has sunk into the surface, while 2 of the 2 atoms of the cluster that the energies use lie over 1.5 Å higher. So its bindings against lone adatoms include the cost of bringing those up, and don't say how atoms bind when they meet on top of the surface.", "With 2 Ni a reacted structure lies lower in r²SCAN+rVV10, so the intact ones that the energies use are only metastable.", "The program questioned the state or energy of the lone adatom in HSE06+D3(BJ) (dispersion_reference_change) and the free atom in rev-vdW-DF2 (unconfirmed_state)."]}, "run_times": ["relaxations with a learned potential, and not DFT, 6 runs (105 to 106 atoms): 1 to 11 s each on one shared H100.", "search for a cluster's structures on the learned potential PET-MAD-S v1.6.0, 2 runs (105 to 106 atoms): 214 to 384 s each on 8 vCPUs (Intel Xeon).", "search for a cluster's structures on the learned potential PET-OMat-S v1.0.0, 2 runs (105 to 106 atoms): 283 to 364 s each on 8 vCPUs (Intel Xeon).", "r²SCAN+rVV10 points of a first look at a cluster, in the DFT code, 15 runs (105 to 106 atoms): 118 to 834 s each on 8 vCPUs (AMD EPYC, AMD EPYC 9755, Intel Xeon).", "r²SCAN+rVV10 points of a first look at a cluster (first steps chosen on PET-MAD-S v1.6.0, corrected to them), in the DFT code, 8 runs (105 to 106 atoms): 159 to 326 s each on 8 vCPUs (AMD EPYC, Intel Xeon).", "r²SCAN+rVV10 points of a first look at a cluster (first steps chosen on PET-OMat-S v1.0.0, corrected to them), in the DFT code, 9 runs (105 to 106 atoms): 132 to 803 s each on 8 vCPUs (AMD EPYC, AMD EPYC 9755, Intel Xeon).", "r²SCAN+rVV10 points that relax a cluster, in the DFT code, 9 runs (105 to 106 atoms): 68 to 803 s each on 8 vCPUs (AMD EPYC, Intel Xeon).", "r²SCAN+rVV10 points that relax a cluster (first steps chosen on PET-MAD-S v1.6.0, corrected to them), in the DFT code, 3 runs (105 to 106 atoms): 188 to 593 s each on 8 vCPUs (AMD EPYC, Intel Xeon).", "r²SCAN+rVV10 points that relax a cluster (first steps chosen on PET-OMat-S v1.0.0, corrected to them), in the DFT code, 2 runs (106 atoms): 608 to 1,884 s each on 8 vCPUs (AMD EPYC, Intel Xeon).", "r²SCAN+rVV10 points that relax a cluster, with the search for lower states, in the DFT code, 3 runs (106 atoms): 507 to 1,631 s each on 16 vCPUs (AMD EPYC, AMD EPYC 9755, Intel Xeon).", "r²SCAN+rVV10 points that relax a cluster, with the search for lower states (first steps chosen on PET-OMat-S v1.0.0, corrected to them), in the DFT code (106 atoms): 1,051 s on 16 vCPUs (AMD EPYC).", "search for a cluster's structures at the lone adatom's depth, on the learned potential PET-MAD-S v1.6.0 (106 atoms): 90 s on 16 vCPUs (Intel Xeon).", "search for a cluster's structures at the lone adatom's depth, on the learned potential PET-OMat-S v1.0.0 (106 atoms): 83 s on 16 vCPUs (Intel Xeon).", "PBEsol points that relax a cluster, with the search for lower states, in the DFT code (106 atoms): 210 s on 16 vCPUs (AMD EPYC).", "rev-vdW-DF2 points that relax a cluster, with the search for lower states, in the DFT code (106 atoms): 805 s on 16 vCPUs (AMD EPYC).", "HSE06+D3(BJ) single point of a cluster on its slab, with the search for lower states, in the DFT code, 3 runs (105 to 106 atoms): 1,399 to 10,800 s each on 32 vCPUs (AMD EPYC 9755, Intel Xeon).", "r²SCAN+rVV10 single points of a cluster lifted off its slab, with the search for lower states, in the DFT code, 2 runs (2 atoms): 310 to 1,354 s each on 8 vCPUs (AMD EPYC 9755).", "PBEsol points that relax a cluster, with the search for lower states (first steps chosen on PET-OMat-S v1.0.0, corrected to them), in the DFT code (106 atoms): 308 s on 16 vCPUs (AMD EPYC).", "rev-vdW-DF2 points that relax a cluster, with the search for lower states (first steps chosen on PET-OMat-S v1.0.0, corrected to them), in the DFT code (106 atoms): 540 s on 16 vCPUs (Intel Xeon).", "r²SCAN+rVV10 relaxation of a clean slab (104 atoms): 128 s on 16 vCPUs (AMD EPYC).", "test of whether clusters break a slab's bonds, on the learned potential PET-MAD-S v1.6.0 (108 atoms): 488 s on 4 vCPUs (AMD EPYC).", "test of whether clusters break a slab's bonds, on the learned potential PET-OMat-S v1.0.0 (108 atoms): 267 s on 4 vCPUs (AMD EPYC).", "drawing of a cluster's random starts, 14 runs (105 to 110 atoms): 1 to 3 s each on 4 vCPUs (AMD EPYC, Intel Xeon).", "r²SCAN+rVV10 points that relax a cluster, with the search for lower states (first steps chosen on PET-MAD-S v1.6.0, corrected to them), in the DFT code (105 atoms): 388 s on 16 vCPUs (Intel Xeon).", "PBEsol relaxation of a clean slab, 2 runs (104 atoms): 28 to 77 s each on 16 vCPUs (AMD EPYC).", "PBEsol points that relax a cluster, with the search for lower states (first steps chosen on PET-MAD-S v1.6.0, corrected to them), in the DFT code (105 atoms): 98 s on 16 vCPUs (AMD EPYC).", "rev-vdW-DF2 relaxation of a clean slab, 2 runs (104 atoms): 52 to 108 s each on 16 vCPUs (AMD EPYC).", "rev-vdW-DF2 points that relax a cluster, with the search for lower states (first steps chosen on PET-MAD-S v1.6.0, corrected to them), in the DFT code (105 atoms): 278 s on 16 vCPUs (AMD EPYC 9755).", "r²SCAN+rVV10 single point of a clean slab, with the search for lower states, in the DFT code (104 atoms): 101 s on 16 vCPUs (AMD EPYC).", "r²SCAN+rVV10 states of a free atom in the DFT code (1 atoms): 123 s on 8 vCPUs (AMD EPYC).", "r²SCAN+rVV10 relaxation of a bulk metal in the DFT code (1 atoms): 11 s on 8 vCPUs (AMD EPYC).", "r²SCAN+rVV10 single point of a clean slab, for its band edges, in the DFT code (104 atoms): 9 s on one H200.", "PBEsol single point of a clean slab, with the search for lower states, in the DFT code (104 atoms): 59 s on 16 vCPUs (AMD EPYC).", "PBEsol states of a free atom in the DFT code (1 atoms): 27 s on 8 vCPUs (AMD EPYC).", "PBEsol relaxation of a bulk metal in the DFT code (1 atoms): 9 s on 8 vCPUs (AMD EPYC).", "rev-vdW-DF2 single point of a clean slab, with the search for lower states, in the DFT code (104 atoms): 75 s on 16 vCPUs (AMD EPYC).", "rev-vdW-DF2 states of a free atom in the DFT code (1 atoms): 324 s on 8 vCPUs (AMD EPYC).", "rev-vdW-DF2 relaxation of a bulk metal in the DFT code (1 atoms): 10 s on 8 vCPUs (AMD EPYC).", "HSE06+D3(BJ) single point of a clean slab, with the search for lower states, in the DFT code (104 atoms): 43 s on one H200.", "HSE06+D3(BJ) states of a free atom in the DFT code (1 atoms): 253 s on 8 vCPUs (AMD EPYC).", "HSE06+D3(BJ) single point of a clean slab, for its band edges, in the DFT code (104 atoms): 10 s on one H100."]}